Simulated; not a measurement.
{"formula": "RbPo", "space_group": "Pbam", "property": "band gap", "method": {"name": "HSE06, without phonons or spin–orbit coupling, but for the values that name the coupling", "program": "dft", "known_error": "We have no test against measurement on compounds of Po or At, and in our tests on 56 of Tl, Pb or Bi, HSE06 without spin–orbit coupling missed the measured gap by 0.5 eV on average, and was usually too wide."}, "notes": ["HSE06's band edges were sought on its k-mesh, at points where the ground state's bands lie at or near their edges, and where its own levels pointed to a narrower gap. So a place that symmetry doesn't fix is usually taken from those bands, and is only rough.", "The change that spin–orbit coupling makes to the gap is from HSE06 made self-consistent with it.", "In our tests on 16 gaps under 4 eV, HSE06 with the coupling was 0.2 eV narrower than measured on average, and it can be 1 eV narrower in an ionic crystal.", "Coordinates of k are in the reciprocal axes of the conventional cell.", "The remaining notes are on the crystal's structure and ground state.", "Nearly all the compounds of Po from which the hull is built are copies of like elements' compounds, so a missing competing phase is likelier than usual.", "The ground state's two gaps alone don't show whether spin–orbit coupling has inverted the bands."], "structure": {"cell": {"a": 5.79, "b": 11.145, "c": 5.052}, "sites": [["Rb", "4g", 0.1773, 0.1305, 0], ["Po", "4h", 0.1527, 0.388, 0.5]], "relaxed_in": "r²SCAN+rVV10", "starting_structure": "a guess, made by putting other elements into another crystal's structure, with its cell estimated from like compounds, by learned potentials and a fit to DFT's volumes"}, "values": {"band_gap_eV": 1.17, "gap_type": "indirect", "valence_top_at": "Γ", "conduction_bottom_at": "near k = (0.19, 0, 0)", "least_direct_gap_eV": 1.28, "least_direct_gap_at": "near k = (0.15, 0, 0)", "band_gap_with_spin_orbit_eV": 0.88, "least_direct_gap_with_spin_orbit_eV": 0.95}, "ground_state": {"method": "r²SCAN+rVV10", "program": "dft", "energy_above_hull_meV_per_atom": 0, "band_gap_eV": 0.81, "band_gap_with_spin_orbit_eV": 0.55, "magnetic_order": "none"}, "notes_on_the_results": {"notes": ["At their nearest, the two edges' k-points lie 0.21 Å⁻¹ apart."]}, "run_times": {"this_property": ["HSE06 single point with band energies, 3 runs (8 atoms): from 23 s (18 k-points, bands at 8 k-points) to 41 s (64 k-points, bands at 4 k-points) on 16 vCPUs (Intel Xeon), summing to 91 s.", "HSE06+SOC single point with band energies (8 atoms, 32 k-points, bands at 3 k-points): 6.8 min on 32 vCPUs (Intel Xeon).", "Together these used 4.0 vCPU-hours."]}}